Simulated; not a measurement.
{"series": "P in conducting nitrides, between the sites", "what_changes": "the host", "about": "These values are gathered from the members' own records, and the series may have further members that aren't given here. A pair of members is compared in the methods that have both. The methods disagree on it if two put it in opposite orders, each by more than any stated margin, and it's otherwise too close to tell if one is within that margin. Signs are counted likewise. A percentage is null where the mean size is within the margin. Agreement between methods doesn't show that they're right.", "quantities": [{"quantity": "the static solution energy from the guest's element, in eV", "methods_and_checks": ["The guest's element is taken as P₂ gas, which is not its standard state. Calculated in VASP, in an ideal crystal, at r²SCAN's structures, which began from learned potentials' searches. The other methods are single points. We found no sound measurement for this sort of guest and host, so these values are unchecked."], "members": [{"member": "TiN", "note": "In its lowest form the guest has taken a host atom's site, and pushed that atom out. Its own record lists a doubt.", "r²SCAN": 7.44, "r²SCAN+rVV10": 7.38, "PBEsol": 7.2, "RPBE": 7.11}, {"member": "Ti₂N", "note": "In its lowest form the guest has taken a host atom's site, and pushed that atom out. This crystal has empty places, and in the lowest interstitial at least one of its atoms has left its own site, which may take a high barrier. The values assume that such an atom stays near, though it may go off altogether and leave the guest with a vacancy. By the quicker settings, the guest in the undisturbed crystal lies about 0.6 eV higher, and would have a higher solution energy, a stronger binding to vacancies and perhaps a lower barrier, by up to that much. Its own record lists a doubt.", "r²SCAN+rVV10": -0.52, "PBEsol": -0.47, "RPBE": 0.04}, {"member": "ordered TiAlN₂", "note": "In its lowest form the guest has taken a host atom's site, and pushed that atom out. Its own record lists a doubt.", "r²SCAN": 6.69, "r²SCAN+rVV10": 6.59, "PBEsol": 6.28, "RPBE": 6.27}, {"member": "ZrN", "note": "In its lowest form the guest has taken a host atom's site, and pushed that atom out.", "r²SCAN": 4.76, "r²SCAN+rVV10": 4.64, "PBEsol": 4.73, "RPBE": 4.87}, {"member": "orthorhombic MoN", "note": "In its lowest form the guest has taken a host atom's site, and pushed that atom out. Its own record lists a doubt.", "r²SCAN+rVV10": 3.53, "PBEsol": 3.48, "RPBE": 3.54}, {"member": "HfN", "note": "In its lowest form the guest has taken a host atom's site, and pushed that atom out. Its own record lists a doubt.", "r²SCAN": 5.28, "r²SCAN+rVV10": 5.2, "PBEsol": 5.26, "RPBE": 5.25}, {"member": "Ta₂N", "note": "In its lowest form the guest has taken a host atom's site, and pushed that atom out. This crystal has empty places, and in the lowest interstitial at least one of its atoms has left its own site, which may take a high barrier. The values assume that such an atom stays near, though it may go off altogether and leave the guest with a vacancy. By the quicker settings, the guest in the undisturbed crystal lies about 0.8 eV higher, and would have a higher solution energy, a stronger binding to vacancies and perhaps a lower barrier, by up to that much. Its own record lists a doubt.", "r²SCAN": 1.36, "r²SCAN+rVV10": 1.2, "PBEsol": 1.13, "RPBE": 1.67}, {"member": "Ta₄N₅", "r²SCAN": 3.37, "r²SCAN+rVV10": 3.12, "PBEsol": 3.06, "RPBE": 3.68}, {"member": "ε-TaN", "note": "In its lowest form the guest has taken a host atom's site, and pushed that atom out. Its own record lists a doubt.", "r²SCAN": 3.85, "r²SCAN+rVV10": 3.71, "PBEsol": 3.55, "RPBE": 3.84}, {"member": "θ-TaN", "note": "In its lowest form the guest has taken a host atom's site, and pushed that atom out. Its own record lists a doubt.", "r²SCAN": 6.31, "r²SCAN+rVV10": 6.23, "PBEsol": 6.04, "RPBE": 6.03}]}, {"quantity": "the static migration barrier in the easiest direction, in eV", "methods_and_checks": ["Calculated in VASP, in an ideal crystal, at r²SCAN's structures, which began from learned potentials' searches. The other methods are single points. We found no sound measurement for this sort of guest and host, so these values are unchecked."], "members": [{"member": "TiN", "note": "In its lowest form the guest has taken a host atom's site, and pushed that atom out. With vacancies in equilibrium, r²SCAN has at most about 10^-28 of the guests as interstitials at 400 °C. Its own record lists a doubt.", "r²SCAN": 1.82, "r²SCAN+rVV10": 1.84, "PBEsol": 1.71, "RPBE": 1.67}, {"member": "Ti₂N", "note": "In its lowest form the guest has taken a host atom's site, and pushed that atom out. This crystal has empty places, and in the lowest interstitial at least one of its atoms has left its own site, which may take a high barrier. The values assume that such an atom stays near, though it may go off altogether and leave the guest with a vacancy. By the quicker settings, the guest in the undisturbed crystal lies about 0.6 eV higher, and would have a higher solution energy, a stronger binding to vacancies and perhaps a lower barrier, by up to that much. Its own record lists a doubt.", "r²SCAN": 0.7, "r²SCAN+rVV10": 0.66, "PBEsol": 0.51, "RPBE": 0.63}, {"member": "ordered TiAlN₂", "note": "In its lowest form the guest has taken a host atom's site, and pushed that atom out. With vacancies in equilibrium, r²SCAN has at most about 10^-20 of the guests as interstitials at 400 °C. Its own record lists a doubt.", "r²SCAN": 2.12, "r²SCAN+rVV10": 2.13, "PBEsol": 1.81, "RPBE": 1.87}, {"member": "ZrN", "note": "In its lowest form the guest has taken a host atom's site, and pushed that atom out. With vacancies in equilibrium, r²SCAN has at most about 10^-17 of the guests as interstitials at 400 °C. Its own record lists a doubt.", "r²SCAN": 2.91, "r²SCAN+rVV10": 2.93, "PBEsol": 2.77, "RPBE": 2.66}, {"member": "orthorhombic MoN", "note": "In its lowest form the guest has taken a host atom's site, and pushed that atom out. With vacancies in equilibrium, r²SCAN has at most about 10^-16 of the guests as interstitials at 400 °C. Its own record lists a doubt.", "r²SCAN": 3.3, "r²SCAN+rVV10": 3.29, "PBEsol": 3.38, "RPBE": 3.26}, {"member": "HfN", "note": "In its lowest form the guest has taken a host atom's site, and pushed that atom out. With vacancies in equilibrium, r²SCAN has at most about 10^-18 of the guests as interstitials at 400 °C. Its own record lists a doubt.", "r²SCAN": 3.19, "r²SCAN+rVV10": 3.22, "PBEsol": 2.97, "RPBE": 2.88}, {"member": "Ta₂N", "note": "In its lowest form the guest has taken a host atom's site, and pushed that atom out. This crystal has empty places, and in the lowest interstitial at least one of its atoms has left its own site, which may take a high barrier. The values assume that such an atom stays near, though it may go off altogether and leave the guest with a vacancy. By the quicker settings, the guest in the undisturbed crystal lies about 0.8 eV higher, and would have a higher solution energy, a stronger binding to vacancies and perhaps a lower barrier, by up to that much. Its own record lists a doubt.", "r²SCAN": 2.63, "r²SCAN+rVV10": 2.61, "PBEsol": 2.62, "RPBE": 2.5}, {"member": "Ta₄N₅", "note": "With vacancies in equilibrium, r²SCAN has at most about 10^-7 of the guests as interstitials at 400 °C. Its own record lists a doubt.", "r²SCAN": 3.81, "r²SCAN+rVV10": 3.94, "PBEsol": 3.99, "RPBE": 3.53}, {"member": "ε-TaN", "note": "In its lowest form the guest has taken a host atom's site, and pushed that atom out. With vacancies in equilibrium, r²SCAN has at most about 10^-3 of the guests as interstitials at 400 °C. Its own record lists a doubt.", "r²SCAN": 4.75, "r²SCAN+rVV10": 4.82, "PBEsol": 4.66, "RPBE": 4.38}, {"member": "θ-TaN", "note": "In its lowest form the guest has taken a host atom's site, and pushed that atom out. With vacancies in equilibrium, r²SCAN has at most about 10^-29 of the guests as interstitials at 400 °C. Its own record lists a doubt.", "r²SCAN": 3.9, "r²SCAN+rVV10": 3.88, "PBEsol": 3.46, "RPBE": 3.63}], "agreement": {"margin": 0.03, "all methods": {"on_each_member's_sign": {"disagree": 0}, "on_each_pair's_order": {"agree": 44, "disagree": 1}}, "r²SCAN+rVV10 against r²SCAN": {"on_each_member's_sign": {"disagree": 0}, "on_each_pair's_order": {"agree": 44, "disagree": 1}, "mean_difference": 0.019, "mean_absolute_difference_as_percent_of_the_mean_size": 1.3, "mean_absolute_difference_in_changes_between_members_as_percent_of_their_mean_size": 4.1}, "PBEsol against r²SCAN": {"on_each_member's_sign": {"disagree": 0}, "on_each_pair's_order": {"agree": 44, "disagree": 1}, "mean_difference": -0.125, "mean_absolute_difference_as_percent_of_the_mean_size": 6.1, "mean_absolute_difference_in_changes_between_members_as_percent_of_their_mean_size": 15.7}, "RPBE against r²SCAN": {"on_each_member's_sign": {"disagree": 0}, "on_each_pair's_order": {"agree": 45, "disagree": 0}, "mean_difference": -0.212, "mean_absolute_difference_as_percent_of_the_mean_size": 7.3, "mean_absolute_difference_in_changes_between_members_as_percent_of_their_mean_size": 9.3}}}, {"quantity": "log₁₀ of a lone interstitial's diffusivity in m²/s, in the fastest direction at 400 °C, by transition-state theory with the guest's own vibrations", "methods_and_checks": ["Calculated in VASP, in an ideal crystal, at r²SCAN's structures, which began from learned potentials' searches. The other methods are single points. We found no sound measurement for this sort of guest and host, so these values are unchecked."], "members": [{"member": "TiN", "note": "In its lowest form the guest has taken a host atom's site, and pushed that atom out. With vacancies in equilibrium, r²SCAN has at most about 10^-28 of the guests as interstitials at 400 °C. Its own record lists a doubt.", "r²SCAN": -20.3, "r²SCAN+rVV10": -20.4, "PBEsol": -19.4, "RPBE": -19.1}, {"member": "Ti₂N", "note": "In its lowest form the guest has taken a host atom's site, and pushed that atom out. This crystal has empty places, and in the lowest interstitial at least one of its atoms has left its own site, which may take a high barrier. The values assume that such an atom stays near, though it may go off altogether and leave the guest with a vacancy. By the quicker settings, the guest in the undisturbed crystal lies about 0.6 eV higher, and would have a higher solution energy, a stronger binding to vacancies and perhaps a lower barrier, by up to that much. Its own record lists a doubt.", "r²SCAN": -13.1, "r²SCAN+rVV10": -12.7, "PBEsol": -11.6, "RPBE": -12.5}, {"member": "ordered TiAlN₂", "note": "In its lowest form the guest has taken a host atom's site, and pushed that atom out. With vacancies in equilibrium, r²SCAN has at most about 10^-20 of the guests as interstitials at 400 °C. Its own record lists a doubt.", "r²SCAN": -22.2, "r²SCAN+rVV10": -22.3, "PBEsol": -20.4, "RPBE": -20.4}, {"member": "ZrN", "note": "In its lowest form the guest has taken a host atom's site, and pushed that atom out. With vacancies in equilibrium, r²SCAN has at most about 10^-17 of the guests as interstitials at 400 °C. Its own record lists a doubt.", "r²SCAN": -28.2, "r²SCAN+rVV10": -28.4, "PBEsol": -27.1, "RPBE": -26.3}, {"member": "orthorhombic MoN", "note": "In its lowest form the guest has taken a host atom's site, and pushed that atom out. With vacancies in equilibrium, r²SCAN has at most about 10^-16 of the guests as interstitials at 400 °C. Its own record lists a doubt.", "r²SCAN": -31.2, "r²SCAN+rVV10": -31.1, "PBEsol": -31.7, "RPBE": -30.7}, {"member": "HfN", "note": "In its lowest form the guest has taken a host atom's site, and pushed that atom out. With vacancies in equilibrium, r²SCAN has at most about 10^-18 of the guests as interstitials at 400 °C. Its own record lists a doubt.", "r²SCAN": -30.3, "r²SCAN+rVV10": -30.5, "PBEsol": -28.6, "RPBE": -27.9}, {"member": "Ta₂N", "note": "In its lowest form the guest has taken a host atom's site, and pushed that atom out. This crystal has empty places, and in the lowest interstitial at least one of its atoms has left its own site, which may take a high barrier. The values assume that such an atom stays near, though it may go off altogether and leave the guest with a vacancy. By the quicker settings, the guest in the undisturbed crystal lies about 0.8 eV higher, and would have a higher solution energy, a stronger binding to vacancies and perhaps a lower barrier, by up to that much. Its own record lists a doubt.", "r²SCAN": -26.3, "r²SCAN+rVV10": -26.2, "PBEsol": -26.3, "RPBE": -25.4}, {"member": "Ta₄N₅", "note": "With vacancies in equilibrium, r²SCAN has at most about 10^-7 of the guests as interstitials at 400 °C. Its own record lists a doubt.", "r²SCAN": -34.7, "r²SCAN+rVV10": -35.6, "PBEsol": -36.0, "RPBE": -32.6}, {"member": "ε-TaN", "note": "In its lowest form the guest has taken a host atom's site, and pushed that atom out. With vacancies in equilibrium, r²SCAN has at most about 10^-3 of the guests as interstitials at 400 °C. Its own record lists a doubt.", "r²SCAN": -42.9, "r²SCAN+rVV10": -43.4, "PBEsol": -42.2, "RPBE": -39.9}, {"member": "θ-TaN", "note": "In its lowest form the guest has taken a host atom's site, and pushed that atom out. With vacancies in equilibrium, r²SCAN has at most about 10^-29 of the guests as interstitials at 400 °C. Its own record lists a doubt.", "r²SCAN": -35.3, "r²SCAN+rVV10": -35.2, "PBEsol": -32.2, "RPBE": -33.3}], "agreement": {"margin": 0.3, "all methods": {"on_each_member's_sign": {"disagree": 0}, "on_each_pair's_order": {"agree": 44, "disagree": 1}}, "r²SCAN+rVV10 against r²SCAN": {"on_each_member's_sign": {"disagree": 0}, "on_each_pair's_order": {"agree": 44, "disagree": 1}, "mean_difference": -0.13, "mean_absolute_difference_as_percent_of_the_mean_size": 0.9, "mean_absolute_difference_in_changes_between_members_as_percent_of_their_mean_size": 4.0}, "PBEsol against r²SCAN": {"on_each_member's_sign": {"disagree": 0}, "on_each_pair's_order": {"agree": 44, "disagree": 1}, "mean_difference": 0.9, "mean_absolute_difference_as_percent_of_the_mean_size": 4.4, "mean_absolute_difference_in_changes_between_members_as_percent_of_their_mean_size": 14.8}, "RPBE against r²SCAN": {"on_each_member's_sign": {"disagree": 0}, "on_each_pair's_order": {"agree": 45, "disagree": 0}, "mean_difference": 1.64, "mean_absolute_difference_as_percent_of_the_mean_size": 5.8, "mean_absolute_difference_in_changes_between_members_as_percent_of_their_mean_size": 9.6}}}]}